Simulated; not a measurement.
{"formula": "Gd2HgPb3", "space_group": "Cmmm", "property": "relaxed structure and formation energy", "method": {"name": "r²SCAN", "program": "our DFT code", "known_error": "On alloys and other crystals with few anions or none in our tests, it missed measured formation enthalpies by 0.05 eV per atom and volumes by 1.5% on average. Its competing phases and elements may have used any of our builds. Put on one zero, their energies agreed within 0.13 meV per atom in nine of ten, but about one magnetic run in fifty ended in another state."}, "notes": ["A learned potential took the relaxation's first steps, and DFT finished it. No distortion of lower symmetry was looked for, except any that an order of spins or orbitals brings, so the crystal may be unstable against one.", "The values with spin–orbit coupling rest on a further run, with no atom moved and the spins started along c. All the others leave it out. In our tests on six compounds, our DFT code and VASP differed by 0.01 eV per atom on average in the coupling's effect on the formation energy.", "The hull is built from a list of measured and predicted phases of these elements, in the same method. Most of those were relaxed by a learned potential and then loosely by DFT, which in a few left the potential's cell as it was.", "Without spin–orbit coupling, which lowers free atoms of Tl, Pb, Bi and Po, the cohesive energy is too high.", "The states at the Fermi level are averaged over about 0.1 eV.", "A label such as Pb1 counts that element's sites, in the structure's order.", "Our list of phases has no other structure of this formula, so none was compared.", "r²SCAN can choose the wrong magnetic order in a metal."], "structure": {"cell": {"a": 4.534, "b": 15.623, "c": 4.68}, "sites": [["Gd", "4i", 0, 0.3515, 0], ["Hg", "2c", 0.5, 0, 0.5], ["Pb", "2a", 0, 0, 0], ["Pb", "4j", 0, 0.176, 0.5]], "relaxed_in": "r²SCAN", "before_relaxation": {"source": "a guess, made by putting other elements into another crystal's structure, and relaxing or resizing it with learned potentials", "space_group": "Cmmm", "cell": {"a": 4.618, "b": 15.432, "c": 4.662}, "sites": [["Gd", "4i", 0, 0.3525, 0], ["Hg", "2c", 0.5, 0, 0.5], ["Pb", "2a", 0, 0, 0], ["Pb", "4j", 0, 0.1756, 0.5]]}}, "values": {"formation_energy_eV_per_atom": -0.511, "energy_above_hull_meV_per_atom": 0, "cohesive_energy_eV_per_atom": 3.34, "band_gap_eV": 0.0, "states_at_fermi_level_per_eV_per_atom": 0.48, "unenhanced_sommerfeld_coefficient_mJ_per_K2_per_mol_of_atoms": 1.12, "density_g_per_cm3": 11.39, "volume_Å3_per_atom": 27.62, "magnetic_order": "antiferromagnetic", "kind_of_order_is_decided_in_this_method": true, "net_moment_μB_per_formula_unit": 0.0, "formation_energy_with_spin_orbit_eV_per_atom": -0.547, "band_gap_with_spin_orbit_eV": 0.0, "states_at_fermi_level_with_spin_orbit_per_eV_per_atom": 0.48, "dimensions_of_bonding": 3, "is_polar": false, "nearest_neighbours_Å": {"Gd–Pb": 3.24, "Pb–Pb": 3.24, "Hg–Pb": 3.26}, "neighbours": {"Gd": "8 Pb (2 at 3.24, 4 at 3.29 and 2 at 3.61 Å), 2 Hg at 3.30 Å and 2 Gd at 3.90 Å", "Hg": "8 Pb (4 at 3.26 and 4 at 3.56 Å) and 4 Gd at 3.30 Å", "Pb1": "4 Gd at 3.24 Å, 4 Hg at 3.26 Å and 4 Pb at 3.61 Å [cuboctahedron]", "Pb2": "4 Pb (2 at 3.24 and 2 at 3.61 Å), 6 Gd (4 at 3.29 and 2 at 3.61 Å) and 2 Hg at 3.56 Å"}, "lowest_mixture_of_other_formulas": [{"formula": "GdPb2", "space_group": "I4_1/amd", "share_of_atoms": 0.75, "formation_energy_eV_per_atom": -0.501, "structure_is_by_analogy": true}, {"formula": "GdHg2", "space_group": "P6/mmm", "share_of_atoms": 0.25, "formation_energy_eV_per_atom": -0.491, "structure_is_by_analogy": true}], "energy_above_that_mixture_meV_per_atom": -13}, "notes_on_the_results": {"notes": ["The formation energy is relative to ferromagnetic hcp Gd, solid Hg and fcc Pb.", "The relaxed crystal is itself among the listed phases, one built by analogy with a form of Sm₂HgPb₃."]}, "run_times": {"relaxation_and_ground_state": ["The learned potential PET-OMat, first guess at the structure, which DFT may not use (6 atoms): 10 s on 4 vCPUs (AMD EPYC).", "Our DFT code, r²SCAN single point, 5 runs (6 atoms, spin-polarised): from 17 s (75 k-points) to 44 s (280 k-points, light settings) on 4 vCPUs (Intel Xeon), summing to 2.3 min.", "Our DFT code, r²SCAN single point, 12 runs (spin-polarised): from 8 s (12 atoms, 140 k-points, light settings) to 20 s (12 atoms, 144 k-points, light settings) on 16 vCPUs (Intel Xeon), summing to 2.7 min.", "Our DFT code, r²SCAN relaxation (6 atoms, 224 k-points, spin-polarised, 6 steps): 12 s on 16 vCPUs (Intel Xeon).", "Our DFT code, r²SCAN single point with band energies (12 atoms, 288 k-points, bands at 135 k-points, spin-polarised): 68 s on 16 vCPUs (Intel Xeon).", "Our DFT code, r²SCAN single point with density of states (12 atoms, 81 k-points, 648-point k-mesh for the density of states, spin-polarised): 30 s on 16 vCPUs (Intel Xeon).", "Our DFT code, r²SCAN+SOC single point with density of states (12 atoms, 81 k-points, 648-point k-mesh for the density of states): 96 s on 16 vCPUs (Intel Xeon).", "Together these used 1.8 vCPU-hours."]}}